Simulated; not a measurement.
{"formula": "Au2GaAl6", "space_group": "Immm", "property": "orbital make-up of the electronic states", "method": {"name": "r²SCAN, with Löwdin's projections of the states", "program": "our DFT code", "known_error": "In our tests on 61 crystals, our DFT code and VASP agreed within 0.05 eV on a centre and 1 point on a share nine times in ten, but another choice of orbitals often changes a share by 10 to 60% of itself, and typically moves a centre by 0.1 eV, or by 0.3 for an early metal's d and 0.7 for a metal's p."}, "notes": ["Our DFT code projects the states on free atoms' orbitals, made orthogonal by Löwdin's method, and our own script averages over energy, so counts and shares are approximate.", "A shell's centre is the mean energy of the middle 80% of its filled states, over all its element's atoms, and its marks are the means around their 10% and 90% points. Its count includes its share of the bonds, so a formally empty shell has one too.", "Energies are from the Fermi level, and states are counted down to −12 eV, or −17 for Ga 4s, Ga 4p and Al 3p. A shell may have gaps between its marks, so its centre is a mean and needn't be a level. Weight in a distant band can pull a mark far out, and the centre too.", "Densities of states are of both spins, and are converged to about 5%, except beside narrow peaks and in dips. Those at the Fermi level are averaged over about 0.1 eV, so beside a steep edge they take in its tail.", "The rest of the states lies in shells that aren't named, such as most elements' outer s, or in no orbital, as between the atoms. Most metals' empty p shells aren't projected on, so their neighbours' counts and shares take in part of that weight.", "These states are calculated without spin–orbit coupling, which would split Au 5d."], "values": {"filled_shells": {"Au 5d": {"electrons_per_atom": 9.5, "centre_eV": -6.64, "lower_mark_eV": -7.5, "upper_mark_eV": -5.4}, "Ga 4s": {"electrons_per_atom": 1.0, "centre_eV": -7.63, "lower_mark_eV": -10.5, "upper_mark_eV": -3.0}, "Ga 4p": {"electrons_per_atom": 2.7, "centre_eV": -3.89, "lower_mark_eV": -8.0, "upper_mark_eV": -1.0}, "Al 3p": {"electrons_per_atom": 2.1, "centre_eV": -4.13, "lower_mark_eV": -8.7, "upper_mark_eV": -0.9}}, "states_at_the_fermi_level_per_eV_per_atom": 0.18, "mean_states_per_eV_per_atom_in_ranges_from_the_fermi_level": {"−1.5 to 0 eV": 0.28, "−0.3 to 0 eV": 0.21, "0 to 0.3 eV": 0.18, "0 to 1.5 eV": 0.22}, "shares_at_the_fermi_level_percent": {"Al 3p": 58, "Ga 4p": 12, "Au 5d": 3, "Ga 4s": 2, "the rest": 25}, "states_at_the_fermi_level_per_eV_per_atom_of_its_element": {"Au 5d": 0.029, "Ga 4s": 0.028, "Ga 4p": 0.19, "Al 3p": 0.16}}, "structure": {"cell": {"a": 4.278, "b": 5.952, "c": 12.777}, "sites": [["Au", "4i", 0, 0, 0.3343], ["Ga", "2a", 0, 0, 0], ["Al", "4h", 0, 0.2476, 0.5], ["Al", "8l", 0, 0.2516, 0.169]], "relaxed_in": "r²SCAN", "starting_structure": "a guess, made by putting other elements into another crystal's structure, and relaxing or resizing it with learned potentials"}, "ground_state": {"method": "r²SCAN", "program": "our DFT code", "energy_above_hull_meV_per_atom": 0, "magnetic_order": "none"}, "notes_on_the_results": {"notes": ["Within 1.5 eV of the Fermi level the density of states, per eV and atom and averaged over about 0.1 eV, is highest (0.34) at the lower end of that range. Within 1.5 eV of the Fermi level it is lowest (0.17) at +0.35 eV."]}, "run_times": {"this_property": ["Our DFT code, r²SCAN single point with density of states (9 atoms, 9×9×9 k-mesh, 16×16×16 k-mesh for the density of states): 29 s on 16 vCPUs (AMD EPYC)."]}}